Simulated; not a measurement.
{"series": "Ir clusters on Si(111), with one CH₃ on each top Si atom", "what_changes": "the number of atoms", "about": "These values are gathered from the members' own records, and the series may have further members that aren't given here. A pair of members is compared in the methods that have both. The methods disagree on it if two put it in opposite orders, each by more than any stated margin, and it's otherwise too close to tell if one is within that margin. Signs are counted likewise. A percentage is null where the mean size is within the margin. Agreement between methods doesn't show that they're right.", "quantities": [{"quantity": "heaped less flat, for the whole cluster (positive if flat is lower), in eV", "methods_and_checks": ["Slab DFT in our DFT code, on the lowest flat and heaped clusters that a search with learned potentials and DFT found. Each semilocal method relaxed those, and any hybrid's or VASP's values are single points. A positive binding is a gain. One that breaks or much stretches a bond of the slab counts as reacted, and is used only where no other was found, or where most clusters react. A cluster is heaped if an atom sits on top of others, or stands over 1.2 Å above one and clearly further from the slab, so an upright one counts. Any other is called flat, and can be tilted, puckered or even three-dimensional. Either may be a saddle. This method missed our own marks against measurements. In r²SCAN+rVV10, dimers' binding on metals had a median error of 47% (0.09 eV; always guessing the measured median gives 34%), too strong in 6 of 14, with the right sign in 10 of 11 changes over 0.1 eV. Lone atoms' binding, nearly all on metals, had a median error of 26% (0.53 eV; always guessing the measured median gives 15%), too strong in 21 of 26, with the right sign in 48 of 62 changes over 0.1 eV. Whether the flat cluster of six is the lower gave the observed wetting in 50 of 59 pairs, and wrongly said 'wets' in 9 and 'does not wet' in 0, while guessing that metals alone are wetted gets 50. No nitride, silica or passivated face was among these. The search can miss a form's lowest cluster, and the slab, its mesh or a sheet's cell can be too small. A search of twice the effort from another seed, on 25 random pairs whose surface mostly stays intact, ended over 0.1 eV lower for 8 of 129 structures and as much higher for 1 (by at most 1.2 eV, or 11% of that one's binding against free atoms). It found 6 forms that the first hadn't, and missed 3. With a denser mesh (and a metal one layer thicker) or a wider sheet, the binding per atom of 12 clusters of four against free atoms moved by at most 0.09 eV (2%). Heaped less flat moved by at most 0.11 eV (10% of its mean size), but for one case whose new search missed the lowest heap, by 2.0 eV."], "members": [{"member": "3 atoms", "note": "A reacted structure lies 9.9 eV lower in r²SCAN+rVV10. A cluster on top may be only metastable, and bindings can't be compared between metals here. Its own record lists doubts.", "r²SCAN+rVV10": -1.29, "PBEsol": -1.07, "rev-vdW-DF2": -0.48}, {"member": "4 atoms", "note": "A reacted structure lies 12.8 eV lower in r²SCAN+rVV10. A cluster on top may be only metastable, and bindings can't be compared between metals here. Its own record lists doubts.", "r²SCAN+rVV10": -0.43, "PBEsol": -1.28, "rev-vdW-DF2": -0.71, "HSE06+D3(BJ)": -0.65}, {"member": "6 atoms", "note": "Its flat form's atoms differ in height by 1.2 Å, so that form isn't a level layer. A reacted structure lies 17.6 eV lower in r²SCAN+rVV10. A cluster on top may be only metastable, and bindings can't be compared between metals here. Its own record lists doubts.", "r²SCAN+rVV10": -0.9, "rev-vdW-DF2": -0.71, "HSE06+D3(BJ)": -1.09}], "agreement": {"margin": 0.05, "all methods": {"on_each_member's_sign": {"agree": 3, "disagree": 0}, "on_each_pair's_order": {"agree": 0, "disagree": 2, "too_close_to_tell": 1}}, "rev-vdW-DF2 against r²SCAN+rVV10": {"on_each_member's_sign": {"agree": 3, "disagree": 0}, "on_each_pair's_order": {"agree": 0, "disagree": 2, "too_close_to_tell": 1}, "mean_difference": 0.24, "mean_absolute_difference_as_percent_of_the_mean_size": 48.9, "mean_absolute_difference_in_changes_between_members_as_percent_of_their_mean_size": 126.7}, "PBEsol against r²SCAN+rVV10": {"on_each_member's_sign": {"agree": 2, "disagree": 0}, "on_each_pair's_order": {"agree": 0, "disagree": 1}, "mean_difference": -0.315, "mean_absolute_difference_as_percent_of_the_mean_size": 62.2, "mean_absolute_difference_in_changes_between_members_as_percent_of_their_mean_size": 124.4}, "HSE06+D3(BJ) against r²SCAN+rVV10": {"on_each_member's_sign": {"agree": 2, "disagree": 0}, "on_each_pair's_order": {"agree": 1, "disagree": 0}, "mean_difference": -0.205, "mean_absolute_difference_as_percent_of_the_mean_size": 30.8, "mean_absolute_difference_in_changes_between_members_as_percent_of_their_mean_size": 6.4}}}, {"quantity": "energy per atom over the bulk metal, in eV", "methods_and_checks": ["Slab DFT in our DFT code, on the lowest flat and heaped clusters that a search with learned potentials and DFT found. Each semilocal method relaxed those, and any hybrid's or VASP's values are single points. A positive binding is a gain. One that breaks or much stretches a bond of the slab counts as reacted, and is used only where no other was found, or where most clusters react. A cluster is heaped if an atom sits on top of others, or stands over 1.2 Å above one and clearly further from the slab, so an upright one counts. Any other is called flat, and can be tilted, puckered or even three-dimensional. Either may be a saddle. This method missed our own marks against measurements. In r²SCAN+rVV10, dimers' binding on metals had a median error of 47% (0.09 eV; always guessing the measured median gives 34%), too strong in 6 of 14, with the right sign in 10 of 11 changes over 0.1 eV. Lone atoms' binding, nearly all on metals, had a median error of 26% (0.53 eV; always guessing the measured median gives 15%), too strong in 21 of 26, with the right sign in 48 of 62 changes over 0.1 eV. Whether the flat cluster of six is the lower gave the observed wetting in 50 of 59 pairs, and wrongly said 'wets' in 9 and 'does not wet' in 0, while guessing that metals alone are wetted gets 50. No nitride, silica or passivated face was among these. The search can miss a form's lowest cluster, and the slab, its mesh or a sheet's cell can be too small. A search of twice the effort from another seed, on 25 random pairs whose surface mostly stays intact, ended over 0.1 eV lower for 8 of 129 structures and as much higher for 1 (by at most 1.2 eV, or 11% of that one's binding against free atoms). It found 6 forms that the first hadn't, and missed 3. With a denser mesh (and a metal one layer thicker) or a wider sheet, the binding per atom of 12 clusters of four against free atoms moved by at most 0.09 eV (2%). Heaped less flat moved by at most 0.11 eV (10% of its mean size), but for one case whose new search missed the lowest heap, by 2.0 eV."], "members": [{"member": "3 atoms", "note": "A reacted structure lies 9.9 eV lower in r²SCAN+rVV10. A cluster on top may be only metastable, and bindings can't be compared between metals here. Its own record lists doubts.", "r²SCAN+rVV10": 4.37, "PBEsol": 4.45, "rev-vdW-DF2": 4.27}, {"member": "4 atoms", "note": "A reacted structure lies 12.8 eV lower in r²SCAN+rVV10. A cluster on top may be only metastable, and bindings can't be compared between metals here. Its own record lists doubts.", "r²SCAN+rVV10": 3.91, "PBEsol": 3.89, "rev-vdW-DF2": 3.71}, {"member": "6 atoms", "note": "Its flat form's atoms differ in height by 1.2 Å, so that form isn't a level layer. A reacted structure lies 17.6 eV lower in r²SCAN+rVV10. A cluster on top may be only metastable, and bindings can't be compared between metals here. Its own record lists doubts.", "r²SCAN+rVV10": 3.38, "PBEsol": 3.42, "rev-vdW-DF2": 3.25}], "agreement": {"margin": 0.04, "all methods": {"on_each_member's_sign": {"agree": 3, "disagree": 0}, "on_each_pair's_order": {"agree": 3, "disagree": 0}}, "PBEsol against r²SCAN+rVV10": {"on_each_member's_sign": {"agree": 3, "disagree": 0}, "on_each_pair's_order": {"agree": 3, "disagree": 0}, "mean_difference": 0.0333, "mean_absolute_difference_as_percent_of_the_mean_size": 1.2, "mean_absolute_difference_in_changes_between_members_as_percent_of_their_mean_size": 10.1}, "rev-vdW-DF2 against r²SCAN+rVV10": {"on_each_member's_sign": {"agree": 3, "disagree": 0}, "on_each_pair's_order": {"agree": 3, "disagree": 0}, "mean_difference": -0.143, "mean_absolute_difference_as_percent_of_the_mean_size": 3.7, "mean_absolute_difference_in_changes_between_members_as_percent_of_their_mean_size": 10.1}}}]}